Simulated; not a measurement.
{"material": "R-3m RbLuSe₂(0001) on I4/mmm Ba₂HfS₄(001)", "family": "junctions of semiconductors and insulators", "design": {"substrate": "Ba2HfS4", "film": "RbLuSe2", "fit": 1}, "method": "One abrupt interface between two stoichiometric slabs in vacuum, at 0 K, with the film strained to the substrate. Indices are on the axes of each space group's standard setting. Each crystal was relaxed beforehand in r²SCAN+rVV10 in VASP. The learned potential PET-MAD ranked its faces and endings, and with D3 chose the arrangement, and but for magnetic metals and some other magnets set the film's thinning and inner displacements and each slab's far face, which DFT holds as they are. r²SCAN+rVV10 in our DFT code (PAW, 480 eV, dipole correction) relaxed up to 6 Å on each side of the interface, and the same atoms of each slab alone, for up to three pairs of endings. The values are those of the pair with the highest work of separation less the cost of its two cuts, which is the potential's less what the bare slabs gain in DFT. Band edges are those of the unstrained bulk crystals in HSE06, plus any spin–orbit shift from r²SCAN in VASP, lined up by the atoms' potentials in each slab's middle, and followed to the interface along any field there.", "check_against_measurements": {"summary": "The valence offsets were compared with published measurements on 103 pairs, whatever face was measured, and the conduction offsets on 40, many of them derived from measured gaps. They were 0.91 and 0.93 eV off (root mean square). Half of the valence offsets were within 0.38 eV, but 19 missed by over 1 eV, and the worst by 3.9 eV. Sorted afterwards, those with a face that is said to be made neutral by a partly filled plane, or with a warning of a field, did no better than predicting no change, and those with a gap of over 6 eV were about 1.2 eV off. The work and the dipole are unchecked. About a fifth of the library was added after this comparison: most of its magnets, ordered alloys and semimetals, every crystal of over 24 atoms, and those with Pr, Nd or a noble gas.", "properties": {"valence offset": {"bar": "missed, with a mean error in a change of 0.92 eV, against a bar of 0.35 and 1.76 for predicting no change", "least_change_taken_as_resolved": "0.95 eV"}, "conduction offset": {"bar": "missed, with a mean error in a change of 0.70 eV, against a bar of 0.35 and 1.42 for predicting no change", "least_change_taken_as_resolved": "0.95 eV"}}}, "known_limit": "Where our DFT code holds a lanthanide's 4f shell in the core, it uses pslibrary's PAW files with an added f projector. That projector was set by agreement with VASP, so a repeat in VASP isn't wholly independent. Our DFT code often warns that a k-mesh, which is shifted off Γ, lacks the crystal's symmetry. For 107 bulk crystals with that warning, the HSE06 gaps were within 0.1 eV of VASP's. Its effect on the slabs is untested.", "warnings": ["The 4f electrons of Lu are held in the core, as for a trivalent atom, by pslibrary's PAW files with an added f projector that was set by agreement with VASP.", "Nothing tests how far the two crystals would react in time, or whether this interface could be grown. Other faces, endings or oxygen contents can give very different values."], "caution": "Some of these results are doubtful; see the notes after them.", "substrate": {"formula": "Ba2HfS4", "space_group": "I4/mmm", "lattice_lengths_A": [4.922, 4.922, 15.737], "face": "(001)", "cells_in_the_ending": 1, "outer_planes_before_relaxing": "S, Ba at 0.3 Å, HfS₂ at 2.6 Å", "on_the_relaxed_bare_face": "each element's outermost atom lies at a depth of 0.0 Å for S, 0.4 Å for Ba and 2.5 Å for Hf", "hse06_gap_eV": 1.62, "r2scan_rvv10_gap_without_spin_orbit_coupling_eV": 1.15, "spin_orbit_coupling_included": true, "bare_ionisation_energy_eV": 4.89, "bare_electron_affinity_eV": 3.27}, "film": {"formula": "RbLuSe2", "space_group": "R-3m", "lattice_lengths_A": [4.111, 4.111, 23.668], "face": "(0001)", "cells_in_the_ending": 2, "outer_planes_before_relaxing": "Rb, Se₂ at 2.4 Å", "on_the_relaxed_bare_face": "each element's outermost atom lies at a depth of 0.0 Å for Rb, 2.1 Å for Se and 3.6 Å for Lu", "note": "The lattice lengths are the unstrained crystal's, and the bare levels the strained film's.", "hse06_gap_eV": 2.65, "r2scan_rvv10_gap_without_spin_orbit_coupling_eV": 2.34, "spin_orbit_coupling_included": true, "bare_ionisation_energy_eV": 1.59, "bare_electron_affinity_eV": -1.06}, "fit": "10 cells of RbLuSe₂(0001) on 6 of Ba₂HfS₄(001), with [1-540] along [2-10], in 145.4 Å² and 246 atoms; the film is strained by +1.6% and −2.2% in the plane and +0.5% along its normal", "values": {"valence_offset_eV": 1.81, "conduction_offset_eV": 2.84, "work_of_separation_J_per_m2": 0.23, "shortest_distance_across_A": 3.39, "interface_dipole_eV": -1.49, "alignment": "a broken gap (type III), with the lower conduction edge in Ba₂HfS₄ and the higher valence edge in RbLuSe₂"}, "standard_errors": {"valence_offset_eV": 0.2, "conduction_offset_eV": 0.2, "interface_dipole_eV": 0.2}, "definitions": {"valence_offset_eV": "The film's valence edge less the substrate's.", "conduction_offset_eV": "The film's conduction edge less the substrate's.", "work_of_separation_J_per_m2": "The energy to part the interface into two relaxed slabs, with the film still strained.", "shortest_distance_across_A": "The shortest distance between an atom of the substrate and one of the film.", "interface_dipole_eV": "How far joining raises the film's levels against the substrate's, from where a common vacuum level puts them.", "standard_errors": "Rough allowances for tied endings, a field in a slab, charge in r²SCAN's bands or a semimetal's gap on the k-mesh. They aren't statistical, and leave out the method's own error."}, "search": ["the learned potential PET-MAD, with D3's dispersion, relaxed 32 placings, and has a work of separation of 0.35 J/m² for this one", "Ba₂HfS₄ ends, before relaxing and in one cell of its face, in S, Ba at 0.3 Å, HfS₂ at 2.6 Å", "RbLuSe₂(0001) is made neutral by a partly filled outer plane, and ends, before relaxing and in 2 cells of its face, in Rb, Se₂ at 2.4 Å"], "other_endings": [], "bonding": "shortest distance across 3.39 Å (Rb–S, the film's atom first); contacts within 1.17 times their covalent radii and 0.7 Å of both atoms' shortest: Rb–S 3.4 per nm² at 3.39–3.71 Å, Rb–Ba 3.4 per nm² at 4.04–4.37 Å", "structure": {"cell_A": [[4.922, 9.844, 0.0], [-9.844, 9.844, 0.0], [0.0, 0.0, 60.48]], "symbols": "S Ba Hf S S Ba S S Ba Hf S S Ba S S Ba Hf S S Ba S S Ba Hf S S Ba S S Ba Hf S S Ba S S Ba Hf S S Ba S S Ba Hf S S Ba S S Ba Hf S S Ba S S Ba Hf S S Ba S S Ba Hf S S Ba S S Ba Hf S S Ba S S Ba Hf S S Ba S S Ba Hf S S Ba S S Ba Hf S S Ba S S Ba Hf S S Ba S S Ba Hf S S Ba S S Ba Hf S S Ba S S Ba Hf S S Ba S Rb Se Se Lu Lu Se Se Rb Rb Se Se Lu Lu Se Se Rb Rb Se Se Lu Lu Se Se Rb Rb Se Se Lu Lu Se Se Rb Rb Se Se Lu Lu Se Se Rb Rb Se Se Lu Lu Se Se Rb Rb Se Se Lu Lu Se Se Rb Rb Se Se Lu Lu Se Se Rb Rb Se Se Lu Lu Se Se Rb Rb Se Se Lu Lu Se Se Rb Rb Se Se Lu Lu Se Se Rb Rb Se Se Lu Lu Se Se Rb Rb Se Se Lu Lu Se Se Rb Rb Se Se Lu Lu Se Se Rb Rb Se Se Lu Lu Se Se Rb", "substrate_atoms": 126, "positions_from_the_learned_potential_A": [[-0.0, 9.84, 6.72], [-2.46, 7.38, 7.14], [0.0, 9.84, 9.24], [-2.46, 9.84, 9.28], [0.0, 7.38, 9.28], [-2.46, 7.38, 11.52], [-0.0, 9.84, 11.84], [-2.46, 7.38, 14.59], [-0.0, 9.84, 14.91], [-2.46, 7.38, 17.15], [-0.0, 7.38, 17.15], [-2.46, 9.84, 17.15], [-4.92, 4.92, 19.39], [-2.46, 7.38, 19.7], [-0.0, 9.84, 22.46], [-2.46, 7.38, 22.78], [-0.0, 14.76, 25.02], [-2.46, 4.93, 25.06], [-4.92, 7.37, 25.05], [-2.45, 7.37, 27.13], [0.01, 14.75, 27.66], [-0.0, 14.76, 6.72], [-2.46, 12.3, 7.14], [0.0, 14.76, 9.24], [-2.46, 14.76, 9.28], [0.0, 12.3, 9.28], [-2.46, 12.31, 11.52], [-0.0, 14.77, 11.84], [-2.46, 12.31, 14.59], [-0.0, 14.77, 14.91], [-2.46, 12.31, 17.15], [-0.0, 12.31, 17.15], [-2.46, 14.77, 17.15], [-4.92, 9.84, 19.39], [-2.46, 12.31, 19.7], [-0.0, 14.77, 22.46], [-2.46, 12.31, 22.78], [-4.93, 9.82, 25.0], [-2.46, 9.84, 25.09], [-4.91, 12.29, 25.02], [-2.54, 12.31, 27.12], [-5.0, 9.79, 27.61], [-4.93, 9.84, 6.72], [-7.38, 7.38, 7.14], [-4.92, 9.84, 9.24], [-7.38, 9.84, 9.28], [-4.92, 7.38, 9.28], [-7.38, 7.38, 11.52], [-4.92, 9.84, 11.84], [-2.46, 17.23, 14.59], [-4.92, 9.84, 14.91], [-2.46, 17.23, 17.15], [-4.92, 7.38, 17.15], [-7.38, 9.84, 17.15], [-4.92, 14.77, 19.39], [-2.46, 17.23, 19.7], [-4.92, 9.84, 22.46], [-2.46, 17.23, 22.78], [-4.93, 14.75, 25.0], [-2.47, 14.76, 25.08], [-4.91, 17.22, 24.98], [-2.55, 17.27, 27.06], [-5.06, 14.75, 27.58], [-4.93, 14.76, 6.72], [-7.38, 12.3, 7.14], [-4.92, 14.76, 9.24], [-7.38, 14.76, 9.28], [-4.92, 12.3, 9.28], [-7.38, 12.31, 11.52], [-4.92, 14.77, 11.84], [-7.38, 12.31, 14.59], [-4.92, 14.77, 14.91], [-7.38, 12.31, 17.15], [-4.92, 12.31, 17.15], [2.46, 4.92, 17.15], [-9.84, 9.84, 19.39], [-7.38, 12.31, 19.7], [-4.92, 14.77, 22.46], [-7.38, 12.31, 22.78], [-9.84, 9.85, 24.98], [-7.38, 9.84, 24.98], [-0.01, 2.47, 24.97], [-7.43, 12.32, 26.98], [-9.81, 9.85, 27.55], [4.92, 9.84, 6.72], [2.46, 7.38, 7.14], [-4.92, 19.69, 9.24], [2.46, 9.84, 9.28], [-4.92, 17.23, 9.28], [2.46, 7.38, 11.52], [4.92, 9.84, 11.84], [2.46, 7.38, 14.59], [4.92, 9.84, 14.91], [2.46, 7.38, 17.15], [-4.92, 17.23, 17.15], [2.46, 9.84, 17.15], [0.0, 4.92, 19.39], [2.46, 7.38, 19.7], [4.92, 9.84, 22.46], [2.46, 7.38, 22.78], [0.01, 4.94, 24.99], [2.46, 4.93, 24.93], [-0.01, 7.4, 25.06], [2.52, 7.37, 27.0], [0.14, 4.91, 27.59], [-0.0, 4.92, 6.72], [-2.46, 2.46, 7.14], [0.0, 4.92, 9.24], [-2.46, 4.92, 9.28], [0.0, 2.46, 9.28], [-2.46, 2.46, 11.52], [-0.0, 4.92, 11.84], [2.46, 12.31, 14.59], [-0.0, 4.92, 14.91], [2.46, 12.31, 17.15], [-0.0, 2.46, 17.15], [-2.46, 4.92, 17.15], [0.0, 9.84, 19.39], [2.46, 12.31, 19.7], [-0.0, 4.92, 22.46], [2.46, 12.31, 22.78], [0.0, 9.86, 25.01], [2.46, 9.84, 25.0], [-0.01, 12.31, 25.06], [-2.36, 2.44, 27.07], [0.09, 9.91, 27.64], [-5.73, 6.87, 53.76], [-3.06, 16.03, 51.62], [-4.01, 5.21, 51.63], [-3.34, 7.49, 50.09], [-1.41, 14.37, 50.08], [-5.64, 6.82, 48.54], [-3.68, 13.71, 48.53], [-3.97, 5.15, 46.17], [-2.98, 15.98, 46.17], [-1.35, 14.34, 43.73], [-3.32, 7.45, 43.73], [-3.64, 13.68, 42.2], [-5.61, 6.79, 42.2], [-3.96, 5.14, 40.67], [-2.98, 15.97, 40.67], [-3.31, 7.44, 38.24], [-1.34, 14.34, 38.24], [-5.58, 6.75, 35.91], [-3.61, 13.65, 35.93], [-2.96, 15.93, 34.32], [-3.89, 5.1, 34.35], [-3.21, 7.39, 32.84], [-1.29, 14.26, 32.85], [-5.39, 6.61, 30.62], [0.18, 12.77, 53.76], [-2.08, 12.09, 51.62], [1.89, 11.12, 51.63], [-2.36, 3.55, 50.09], [-0.43, 10.44, 50.08], [0.27, 12.73, 48.54], [-2.69, 9.77, 48.53], [1.94, 11.05, 46.17], [-2.0, 12.04, 46.17], [-0.36, 10.4, 43.73], [-2.33, 3.51, 43.73], [-2.66, 9.74, 42.2], [0.3, 12.69, 42.2], [1.95, 11.05, 40.67], [-1.99, 12.03, 40.67], [-2.33, 3.51, 38.24], [-0.36, 10.4, 38.24], [0.34, 12.66, 35.92], [-2.61, 9.7, 35.93], [-1.97, 12.0, 34.36], [2.02, 11.01, 34.34], [-2.28, 3.44, 32.8], [-0.32, 10.34, 32.88], [0.29, 12.59, 30.58], [1.16, 8.84, 53.76], [-1.1, 8.15, 51.62], [2.88, 7.18, 51.63], [3.55, 9.46, 50.09], [0.56, 6.5, 50.08], [1.25, 8.79, 48.54], [-1.71, 5.83, 48.53], [2.92, 7.12, 46.17], [-1.01, 8.1, 46.17], [0.62, 6.47, 43.73], [3.57, 9.42, 43.73], [-1.67, 5.8, 42.2], [1.28, 8.76, 42.2], [2.93, 7.11, 40.67], [-1.01, 8.09, 40.67], [3.58, 9.41, 38.24], [0.63, 6.46, 38.24], [1.32, 8.72, 35.92], [-1.62, 5.76, 35.91], [-0.97, 8.05, 34.35], [3.0, 7.07, 34.34], [3.63, 9.34, 32.82], [0.69, 6.4, 32.83], [1.23, 8.73, 30.62], [2.15, 4.9, 53.76], [-0.11, 4.22, 51.62], [-5.98, 13.09, 51.63], [-5.31, 15.37, 50.09], [-8.3, 12.41, 50.08], [2.24, 4.85, 48.54], [-0.72, 1.89, 48.53], [-5.94, 13.02, 46.17], [-0.03, 4.16, 46.17], [-8.24, 12.37, 43.73], [-5.29, 15.33, 43.73], [-0.69, 1.87, 42.2], [2.27, 4.82, 42.2], [-5.93, 13.02, 40.67], [-0.02, 4.16, 40.67], [-5.28, 15.32, 38.24], [-8.23, 12.37, 38.24], [2.29, 4.77, 35.9], [-0.63, 1.83, 35.89], [0.01, 4.1, 34.29], [-5.87, 12.98, 34.33], [-5.2, 15.26, 32.83], [-8.16, 12.3, 32.78], [2.38, 4.77, 30.54], [-6.71, 10.81, 53.76], [-8.97, 10.12, 51.62], [-5.0, 9.15, 51.63], [-4.33, 11.43, 50.09], [-7.32, 8.47, 50.08], [-6.62, 10.76, 48.54], [-4.66, 17.64, 48.53], [-4.95, 9.09, 46.17], [-8.89, 10.07, 46.17], [-7.26, 8.44, 43.73], [-4.3, 11.39, 43.73], [-4.62, 17.62, 42.2], [-6.59, 10.73, 42.2], [-4.95, 9.08, 40.67], [-8.88, 10.06, 40.67], [-4.3, 11.38, 38.24], [-7.25, 8.43, 38.24], [-6.57, 10.69, 35.9], [-4.58, 17.59, 35.91], [-8.86, 10.02, 34.28], [-4.88, 9.04, 34.35], [-4.2, 11.33, 32.85], [-7.17, 8.35, 32.81], [-6.36, 10.57, 30.6]], "relaxed_positions_A": [[-0.0, 9.84, 6.72], [-2.46, 7.38, 7.14], [0.0, 9.84, 9.24], [-2.46, 9.84, 9.28], [0.0, 7.38, 9.28], [-2.46, 7.38, 11.52], [0.0, 9.84, 11.84], [-2.46, 7.38, 14.59], [0.0, 9.84, 14.91], [-2.46, 7.38, 17.15], [0.0, 7.38, 17.15], [-2.46, 9.84, 17.15], [-4.92, 4.92, 19.39], [-2.46, 7.38, 19.7], [0.0, 9.84, 22.46], [-2.46, 7.38, 22.78], [-0.0, 14.76, 25.06], [-2.46, 4.93, 25.08], [-4.92, 7.37, 25.05], [-2.44, 7.38, 27.21], [0.0, 14.74, 27.66], [-0.0, 14.76, 6.72], [-2.46, 12.3, 7.14], [0.0, 14.76, 9.24], [-2.46, 14.76, 9.28], [0.0, 12.3, 9.28], [-2.46, 12.31, 11.52], [0.0, 14.77, 11.84], [-2.46, 12.31, 14.59], [0.0, 14.77, 14.91], [-2.46, 12.31, 17.15], [0.0, 12.31, 17.15], [-2.46, 14.77, 17.15], [-4.92, 9.84, 19.39], [-2.46, 12.31, 19.7], [0.0, 14.77, 22.46], [-2.46, 12.31, 22.78], [-4.93, 9.82, 25.04], [-2.46, 9.84, 25.09], [-4.91, 12.29, 25.03], [-2.53, 12.31, 27.2], [-5.01, 9.8, 27.62], [-4.93, 9.84, 6.72], [-7.38, 7.38, 7.14], [-4.92, 9.84, 9.24], [-7.38, 9.84, 9.28], [-4.92, 7.38, 9.28], [-7.38, 7.38, 11.52], [-4.92, 9.84, 11.84], [-2.46, 17.23, 14.59], [-4.92, 9.84, 14.91], [-2.46, 17.23, 17.15], [-4.92, 7.38, 17.15], [-7.38, 9.84, 17.15], [-4.92, 14.77, 19.39], [-2.46, 17.23, 19.7], [-4.92, 9.84, 22.46], [-2.46, 17.23, 22.78], [-4.93, 14.75, 25.04], [-2.47, 14.76, 25.08], [-4.91, 17.22, 24.99], [-2.56, 17.27, 27.13], [-5.06, 14.75, 27.58], [-4.93, 14.76, 6.72], [-7.38, 12.3, 7.14], [-4.92, 14.76, 9.24], [-7.38, 14.76, 9.28], [-4.92, 12.3, 9.28], [-7.38, 12.31, 11.52], [-4.92, 14.77, 11.84], [-7.38, 12.31, 14.59], [-4.92, 14.77, 14.91], [-7.38, 12.31, 17.15], [-4.92, 12.31, 17.15], [2.46, 4.92, 17.15], [-9.84, 9.84, 19.39], [-7.38, 12.31, 19.7], [-4.92, 14.77, 22.46], [-7.38, 12.31, 22.78], [-9.84, 9.85, 25.03], [-7.38, 9.84, 24.98], [-0.01, 2.47, 24.99], [-7.43, 12.32, 27.04], [-9.82, 9.85, 27.56], [4.92, 9.84, 6.72], [2.46, 7.38, 7.14], [-4.92, 19.69, 9.24], [2.46, 9.84, 9.28], [-4.92, 17.23, 9.28], [2.46, 7.38, 11.52], [4.92, 9.84, 11.84], [2.46, 7.38, 14.59], [4.92, 9.84, 14.91], [2.46, 7.38, 17.15], [-4.92, 17.23, 17.15], [2.46, 9.84, 17.15], [0.0, 4.92, 19.39], [2.46, 7.38, 19.7], [4.92, 9.84, 22.46], [2.46, 7.38, 22.78], [0.01, 4.94, 25.04], [2.46, 4.92, 24.93], [-0.01, 7.4, 25.05], [2.52, 7.36, 27.05], [0.14, 4.93, 27.59], [-0.0, 4.92, 6.72], [-2.46, 2.46, 7.14], [0.0, 4.92, 9.24], [-2.46, 4.92, 9.28], [0.0, 2.46, 9.28], [-2.46, 2.46, 11.52], [0.0, 4.92, 11.84], [2.46, 12.31, 14.59], [0.0, 4.92, 14.91], [2.46, 12.31, 17.15], [0.0, 2.46, 17.15], [-2.46, 4.92, 17.15], [0.0, 9.84, 19.39], [2.46, 12.31, 19.7], [0.0, 4.92, 22.46], [2.46, 12.31, 22.78], [0.0, 9.86, 25.05], [2.46, 9.85, 25.0], [-0.0, 12.31, 25.05], [-2.36, 2.43, 27.15], [0.08, 9.9, 27.64], [-5.72, 6.87, 53.77], [-3.06, 16.03, 51.64], [-4.01, 5.22, 51.65], [-3.34, 7.49, 50.11], [-1.41, 14.38, 50.1], [-5.63, 6.83, 48.55], [-3.67, 13.71, 48.55], [-3.96, 5.15, 46.18], [-2.98, 15.98, 46.18], [-1.34, 14.35, 43.75], [-3.31, 7.46, 43.75], [-3.64, 13.68, 42.22], [-5.6, 6.79, 42.22], [-3.96, 5.15, 40.69], [-2.97, 15.97, 40.69], [-3.31, 7.45, 38.25], [-1.34, 14.34, 38.25], [-5.57, 6.76, 35.83], [-3.61, 13.66, 35.86], [-2.96, 15.93, 34.3], [-3.89, 5.1, 34.3], [-3.21, 7.39, 32.79], [-1.3, 14.26, 32.82], [-5.41, 6.62, 30.62], [0.18, 12.78, 53.77], [-2.08, 12.1, 51.64], [1.9, 11.12, 51.65], [-2.36, 3.56, 50.11], [-0.43, 10.44, 50.1], [0.27, 12.73, 48.55], [-2.69, 9.77, 48.55], [1.94, 11.06, 46.18], [-1.99, 12.04, 46.18], [-0.36, 10.41, 43.75], [-2.33, 3.52, 43.75], [-2.65, 9.75, 42.22], [0.3, 12.7, 42.22], [1.95, 11.05, 40.69], [-1.99, 12.04, 40.69], [-2.32, 3.51, 38.25], [-0.35, 10.4, 38.25], [0.34, 12.67, 35.85], [-2.61, 9.7, 35.86], [-1.97, 12.0, 34.34], [2.01, 11.01, 34.3], [-2.27, 3.44, 32.75], [-0.33, 10.35, 32.84], [0.29, 12.59, 30.6], [1.17, 8.84, 53.77], [-1.09, 8.16, 51.64], [2.88, 7.18, 51.65], [3.55, 9.46, 50.11], [0.56, 6.5, 50.1], [1.26, 8.8, 48.55], [-1.71, 5.84, 48.55], [2.93, 7.12, 46.18], [-1.01, 8.11, 46.18], [0.62, 6.47, 43.75], [3.58, 9.42, 43.75], [-1.67, 5.81, 42.22], [1.29, 8.76, 42.22], [2.93, 7.11, 40.69], [-1.0, 8.1, 40.69], [3.58, 9.42, 38.25], [0.63, 6.46, 38.25], [1.32, 8.73, 35.84], [-1.62, 5.76, 35.84], [-0.97, 8.05, 34.32], [2.99, 7.08, 34.29], [3.64, 9.35, 32.76], [0.68, 6.4, 32.79], [1.25, 8.73, 30.63], [2.15, 4.9, 53.77], [-0.11, 4.22, 51.64], [-5.98, 13.09, 51.65], [-5.31, 15.37, 50.11], [-8.3, 12.41, 50.1], [2.24, 4.86, 48.55], [-0.72, 1.9, 48.55], [-5.93, 13.03, 46.18], [-0.03, 4.17, 46.18], [-8.24, 12.38, 43.75], [-5.28, 15.33, 43.75], [-0.68, 1.87, 42.22], [2.27, 4.82, 42.22], [-5.93, 13.02, 40.69], [-0.02, 4.16, 40.69], [-5.28, 15.32, 38.25], [-8.23, 12.37, 38.25], [2.29, 4.78, 35.82], [-0.63, 1.84, 35.82], [0.0, 4.11, 34.26], [-5.87, 12.99, 34.29], [-5.2, 15.26, 32.78], [-8.17, 12.3, 32.75], [2.37, 4.77, 30.56], [-6.71, 10.81, 53.77], [-8.97, 10.13, 51.64], [-4.99, 9.15, 51.65], [-4.33, 11.43, 50.11], [-7.32, 8.47, 50.1], [-6.62, 10.76, 48.55], [-4.66, 17.65, 48.55], [-4.95, 9.09, 46.18], [-8.89, 10.07, 46.18], [-7.25, 8.44, 43.75], [-4.3, 11.39, 43.75], [-4.62, 17.62, 42.22], [-6.59, 10.73, 42.22], [-4.94, 9.08, 40.69], [-8.88, 10.07, 40.69], [-4.29, 11.39, 38.25], [-7.24, 8.43, 38.25], [-6.57, 10.69, 35.82], [-4.58, 17.6, 35.84], [-8.86, 10.02, 34.26], [-4.88, 9.04, 34.31], [-4.19, 11.33, 32.8], [-7.18, 8.34, 32.78], [-6.39, 10.57, 30.62]], "largest_force_eV_per_A": 0.025}, "notes_on_the_results": {"warnings": ["The slab of Ba₂HfS₄ carries a field, by which its levels are put 0.17 eV lower at the interface than in its middle. The values are less sure for that.", "Alone, the slab of RbLuSe₂ has states deep in its gap, as a face that isn't fully reconstructed does. Its bare levels, the dipole and the work may therefore be far from a real surface's, and so may the line-up where the crystals hardly bond.", "In r²SCAN's narrower gaps the two crystals' bands overlap, so charge that passes between them may make the offsets too small."]}, "run_times": ["structure search with the learned potential PET-MAD and D3 (246 atoms): 157 s on 16 vCPUs (AMD EPYC).", "r²SCAN+rVV10 potentials and edges of a bulk crystal in our DFT code (7 atoms): 10 s on 16 vCPUs (AMD EPYC).", "HSE06 band edges of a bulk crystal in our DFT code (7 atoms): 9 s on 16 vCPUs (AMD EPYC).", "r²SCAN+rVV10 potentials and edges of a bulk crystal in our DFT code (4 atoms): 6 s on 16 vCPUs (AMD EPYC).", "HSE06 band edges of a bulk crystal in our DFT code (4 atoms): 39 s on 16 vCPUs (AMD EPYC).", "r²SCAN+rVV10 relaxation of a slab in our DFT code (246 atoms): 3,712 s on 60 vCPUs (AMD EPYC).", "r²SCAN+rVV10 single point of a slab in our DFT code (246 atoms): 2,120 s on 60 vCPUs (Intel Xeon).", "r²SCAN+rVV10 relaxation of a slab in our DFT code (126 atoms): 267 s on 16 vCPUs (Intel Xeon).", "r²SCAN+rVV10 single point of a slab in our DFT code (126 atoms): 96 s on 16 vCPUs (AMD EPYC).", "r²SCAN+rVV10 relaxation of a slab in our DFT code (120 atoms): 3,074 s on 16 vCPUs (AMD EPYC).", "r²SCAN+rVV10 single point of a slab in our DFT code (120 atoms): 1,225 s on 16 vCPUs (AMD EPYC)."]}